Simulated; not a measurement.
{"title": "H dissolved in Nb₄N₃, between its sites and at its vacancies", "series": ["H in conducting nitrides, at vacancies", "H in conducting nitrides, between the sites", "Light impurities in Nb₄N₃, at N vacancies", "Light impurities in Nb₄N₃, at Nb vacancies", "Light impurities in Nb₄N₃, between the sites"], "method": "Plane-wave PAW DFT in VASP 6.6.1, in a neutral periodic cell of the ideal crystal, of fixed size, with no spin–orbit coupling. The supercells have no spin, though PBEsol tested the guest's main structures for a moment. The learned potentials PET-OMat-S 1.0 and PET-MAD-S 1.6 proposed structures and shaped the optimiser's steps, and give none of the values. r²SCAN relaxed them with quicker settings: a coarse 2×2×2 k-mesh, a smearing of 0.2 eV, a cutoff of 400 eV, and softer PAW datasets, some with fewer semicore shells. Those also gave the guest's force constants, by central differences with the host held still. Its final energies are single points at 500 eV, with the recommended or harder datasets, on a 5×5×5 mesh in the coarse mesh's density (Harris's energy), extrapolated from a smearing of 0.1 eV to none. For those each structure was given any symmetry that it had within 0.1 Å, and stretched to those datasets' lattice, which was relaxed at 800 eV. r²SCAN+rVV10, PBEsol and RPBE gave single points at those structures on the coarse mesh, stretched to each one's own lattice (for r²SCAN+rVV10 only to first order, by the pressure), and take r²SCAN's correction for the mesh and its force constants. Each relaxed its own gases and elements.", "search": "Each potential relaxed the guest from starts all over the crystal and within 2.8 Å of each vacancy, and shook the lowest forms. Forms with a neighbour of another element in the vacancy, and the guest at that neighbour's site, were also sought. r²SCAN screened the unlike low ones by single points, and relaxed the likeliest. A lower form can be missed, and the guest meets no other defect or guest. Twenty random cases were searched again, harder and from another seed but with the same potentials. They gave no lower interstitial, and one trap that was 0.04 eV lower. ", "definitions": "A solution energy is that of putting one guest atom in the crystal, in the lowest form found, and is positive where that costs energy. It's static unless it has the zero-point energies, of the guest and the gas alone. At a vacancy the guest may take the empty site or lie beside it, and the removed atom joins its own pure element (N₂ gas; body-centred cubic Nb), so those energies are lower in a crystal that is poor in that element, and the sites are not for one equilibrium. A binding energy is that gained when an interstitial guest meets a vacancy that is already there. A solubility is the guests per host atom in equilibrium with 1 bar of each named gas, for an ideal gas and guests that don't meet. Above about −2 it only says how far the guest's activity must fall for the solution to be dilute, and any compound that the guest forms with the host would cap it. Values at a temperature count the guest's own harmonic vibrations and its equivalent places, but not the host's vibrations, expansion, melting or changes of phase, which can be worth a decade or two. A relaxation volume is the defect's swelling of the crystal at a fixed shape: the rise in the cell's pressure times its volume, over the bulk modulus for an even scaling of the perfect crystal. A free crystal's can differ much where the crystal is anisotropic or its atoms shift under pressure, and a small one even in sign. The strain energy is roughly what the even swelling would release, and hasn't been taken off.", "known_errors": "We found no sound measurement for this sort of guest and host, so these values are unchecked. In tests, a still finer mesh moved solution and binding energies by up to 0.07 eV (6%) in eight cases, harder datasets at 600 eV by up to 0.04 eV (1%) in six, and a self-consistent density moved five solution energies by up to 0.03 eV (1%). Seventeen metals' vacancies were within 3% of a second program's. The fine mesh's own correction can be 0.6 eV (20 to 60%), so the other methods, which borrow it, aren't wholly independent. The cell's size wasn't tested. Relaxation volumes come from the coarse mesh, and were up to 12% off for five interstitials, and probably about 20% for copper's vacancy, though one doubtful test gave 50%.", "host": {"name": "Nb₄N₃", "structure": "Nb₄N₃ type, which is rock salt with ordered vacancies on a quarter of the nitrogen sites", "space_group": "I4/mmm (139)", "r²SCAN lattice constants, Å": [4.394, 4.394, 8.611], "r²SCAN bulk modulus, under a uniform stretch with no relaxation, GPa": 301, "supercell": "112 sites, about 12 Å or more from their images", "formation energy, eV per atom": {"r²SCAN": -1.14, "r²SCAN+rVV10": -1.21, "PBEsol": -1.19, "RPBE": -0.85}, "r²SCAN mean Bader charges, e": {"Nb": 1.34, "N": -1.79}}, "forms": {"as an interstitial": {"solution energy, eV": {"from H₂ gas": {"static": {"r²SCAN": -0.46, "r²SCAN+rVV10": -0.52, "PBEsol": -0.89, "RPBE": -0.41}, "with zero-point energies": {"r²SCAN": -0.45, "r²SCAN+rVV10": -0.5, "PBEsol": -0.87, "RPBE": -0.39}}}, "agreement": "r²SCAN, r²SCAN+rVV10, PBEsol and RPBE put the static solution energy from H₂ gas from -0.89 to -0.41 eV, a spread of 104% of r²SCAN's value.", "log₁₀ of the solubility in this form": {"under H₂": {"100 °C": {"r²SCAN": 2.5, "r²SCAN+rVV10": 3.2, "PBEsol": 8.1, "RPBE": 1.7}, "400 °C": {"r²SCAN": -0.5, "r²SCAN+rVV10": -0.1, "PBEsol": 2.6, "RPBE": -0.9}, "800 °C": {"r²SCAN": -1.8, "r²SCAN+rVV10": -1.5, "PBEsol": 0.2, "RPBE": -2.1}}}, "r²SCAN's lowest form": {"form": "The guest lies 2.07 Å from the nearest site, which is one of Nb.", "guest's nearest atoms' distances, Å": {"Nb": [2.11, 2.11, 2.2, 2.2, 2.2, 2.2]}, "guest's Bader charge, e": -0.68, "guest's Bader volume, Å³": 4.7, "quanta of the guest's vibrations, meV": [84, 84, 137], "relaxation volume, Å³": 0.8, "strain energy of the fixed cell, eV": 0.0, "atoms around the guest (x y z from it, Å)": "Nb 0.00 0.00 2.11; Nb 0.00 0.00 -2.11; Nb 2.20 0.00 0.00; Nb 0.00 -2.20 0.00; Nb 0.00 2.20 0.00; Nb -2.20 0.00 0.00; N 2.22 0.00 -2.17; N 0.00 2.22 2.17; N 0.00 -2.22 -2.17; N -2.22 0.00 2.17; N 2.22 0.00 2.17; N 0.00 -2.22 2.17; N 0.00 2.22 -2.17; N -2.22 0.00 -2.17; N 2.21 2.21 0.00; N -2.21 -2.21 0.00; N 2.21 -2.21 0.00; N -2.21 2.21 0.00"}}, "at the N vacancy": {"site": "N has 2 kinds of site, and its lowest vacancy found is on the Wyckoff site 4d with or without the guest.", "lone vacancy's formation energy, eV": {"r²SCAN": 2.46, "r²SCAN+rVV10": 2.64, "PBEsol": 2.58, "RPBE": 1.76}, "solution energy, with the making of the vacancy, eV": {"from H₂ gas": {"static": {"r²SCAN": 1.96, "r²SCAN+rVV10": 2.09, "PBEsol": 1.93, "RPBE": 1.48}, "with zero-point energies": {"r²SCAN": 2.0, "r²SCAN+rVV10": 2.13, "PBEsol": 1.98, "RPBE": 1.52}}}, "binding energy, eV": {"static": {"r²SCAN": 0.04, "r²SCAN+rVV10": 0.03, "PBEsol": -0.24, "RPBE": -0.12}, "with zero-point energies": {"r²SCAN": 0.01, "r²SCAN+rVV10": 0.01, "PBEsol": -0.26, "RPBE": -0.15}}, "agreement": "r²SCAN, r²SCAN+rVV10, PBEsol and RPBE put the static binding energy from -0.24 to 0.04 eV, and differ on its sign.", "note": "The guest is hardly bound, or repelled, at the places tried near that vacancy, and one further off may bind it more.", "in r²SCAN": {"form": "The guest is on a site of N, 0.0 Å from its centre.", "guest's nearest atoms' distances, Å": {"Nb": [2.11, 2.11, 2.14, 2.14, 2.14, 2.14]}, "guest's Bader charge, e": -0.71, "guest's Bader volume, Å³": 4.5, "quanta of the guest's vibrations, meV": [106, 106, 145], "relaxation volume, Å³": -1.4, "strain energy of the fixed cell, eV": 0.0, "atoms around the guest (x y z from it, Å)": "Nb 0.00 0.00 2.11; Nb 0.00 0.00 -2.11; Nb 2.14 0.00 -0.05; Nb 0.00 -2.14 0.05; Nb -2.14 0.00 -0.05; Nb 0.00 2.14 0.05; N 0.00 -2.23 -2.19; N -2.23 0.00 2.19; N 2.23 0.00 2.19; N 0.00 2.23 -2.19; N -2.24 -2.24 0.00; N 2.24 2.24 0.00; N 2.24 -2.24 0.00; N -2.24 2.24 0.00"}}, "at the Nb vacancy": {"site": "Nb has 2 kinds of site, and its lowest vacancy found is on the Wyckoff site 4e with or without the guest.", "lone vacancy's formation energy, eV": {"r²SCAN": 1.65, "r²SCAN+rVV10": 1.87, "PBEsol": 2.04, "RPBE": 1.31}, "solution energy, with the making of the vacancy, eV": {"from H₂ gas": {"static": {"r²SCAN": 0.98, "r²SCAN+rVV10": 1.14, "PBEsol": 1.2, "RPBE": 0.84}, "with zero-point energies": {"r²SCAN": 0.99, "r²SCAN+rVV10": 1.15, "PBEsol": 1.21, "RPBE": 0.85}}}, "binding energy, eV": {"static": {"r²SCAN": 0.2, "r²SCAN+rVV10": 0.21, "PBEsol": -0.05, "RPBE": 0.06}, "with zero-point energies": {"r²SCAN": 0.21, "r²SCAN+rVV10": 0.22, "PBEsol": -0.04, "RPBE": 0.07}}, "agreement": "r²SCAN, r²SCAN+rVV10, PBEsol and RPBE put the static binding energy from -0.05 to 0.21 eV, a spread of 130% of r²SCAN's value, and differ on its sign.", "log₁₀ of the vacancies per host atom that would trap half of the guests": {"100 °C": {"r²SCAN": -3.7, "r²SCAN+rVV10": -3.8, "PBEsol": -0.3, "RPBE": -1.8}, "400 °C": {"r²SCAN": -2.5, "r²SCAN+rVV10": -2.5, "PBEsol": -0.6, "RPBE": -1.4}, "800 °C": {"r²SCAN": -1.9, "r²SCAN+rVV10": -1.9, "PBEsol": -0.7, "RPBE": -1.2}}, "in r²SCAN": {"form": "The guest lies 2.07 Å from the nearest site, which is one of Nb. Site with no atom of its own within 0.7 Å: Nb (2.1 Å from the guest).", "guest's nearest atoms' distances, Å": {"Nb": [2.05, 2.25, 2.25, 2.25, 2.25]}, "guest's Bader charge, e": -0.63, "guest's Bader volume, Å³": 6.3, "quanta of the guest's vibrations, meV": [75, 75, 137], "relaxation volume, Å³": -3.0, "strain energy of the fixed cell, eV": 0.01, "atoms around the guest (x y z from it, Å)": "Nb 0.00 0.00 -2.05; Nb 0.00 -2.25 0.02; Nb 2.25 0.00 0.02; Nb -2.25 0.00 0.02; Nb 0.00 2.25 0.02; N 0.00 -2.21 -2.16; N 2.21 0.00 -2.16; N -2.21 0.00 -2.16; N 0.00 2.21 -2.16; N 0.00 2.24 2.18; N -2.24 0.00 2.18; N 2.24 0.00 2.18; N 0.00 -2.24 2.18; N -2.21 -2.21 -0.01; N 2.21 2.21 -0.01; N 2.21 -2.21 -0.01; N -2.21 2.21 -0.01"}}}, "run_times": ["a perfect crystal, relaxed in r²SCAN in VASP, 3 runs (1 to 7 atoms): 56 to 2,608 s each on 32 vCPUs (AMD EPYC, Intel Xeon).", "a perfect crystal, relaxed in PBEsol in VASP, 2 runs (1 to 7 atoms): 43 to 1,751 s each on 32 vCPUs (AMD EPYC).", "a perfect crystal, relaxed in RPBE in VASP, 2 runs (1 to 7 atoms): 41 to 1,654 s each on 32 vCPUs (AMD EPYC, Intel Xeon).", "a perfect crystal, relaxed in r²SCAN+rVV10 in VASP, 2 runs (1 to 7 atoms): 102 to 1,977 s each on 32 vCPUs (AMD EPYC).", "a reference gas, relaxed in r²SCAN in VASP, with its vibrations, 2 runs (2 atoms): 197 to 351 s each on 16 vCPUs (AMD EPYC).", "a reference gas, relaxed in PBEsol in VASP, with its vibrations, 2 runs (2 atoms): 131 to 195 s each on 16 vCPUs (AMD EPYC).", "a reference gas, relaxed in RPBE in VASP, with its vibrations, 2 runs (2 atoms): 90 to 185 s each on 16 vCPUs (AMD EPYC).", "a reference gas, relaxed in r²SCAN+rVV10 in VASP, with its vibrations, 2 runs (2 atoms): 550 to 1,448 s each on 16 vCPUs (AMD EPYC).", "single points in r²SCAN and r²SCAN+rVV10 in VASP, with Bader charges by critic2, and r²SCAN's levels on the fine mesh, 9 runs (111 to 113 atoms): 3,075 to 12,136 s each on 32 vCPUs (AMD EPYC, Intel Xeon).", "a PBEsol single point in VASP, on the coarse mesh, 9 runs (111 to 113 atoms): 826 to 1,372 s each on 16 vCPUs (AMD EPYC, Intel Xeon).", "a RPBE single point in VASP, on the coarse mesh, 9 runs (111 to 113 atoms): 964 to 1,580 s each on 16 vCPUs (AMD EPYC, Intel Xeon).", "a search for forms and paths with the learned potential PET-OMat-S 1.0, which only proposes structures (113 atoms): 1,111 s on 8 vCPUs (AMD EPYC).", "a search for forms and paths with the learned potential PET-MAD-S 1.6, which only proposes structures (113 atoms): 1,296 s on 8 vCPUs (Intel Xeon).", "the choice of the next runs, with any further paths from the learned potential PET-OMat-S 1.0, 5 runs: 2 to 3 s each on 4 vCPUs (AMD EPYC, Intel Xeon).", "a r²SCAN single point in VASP, to screen a proposed structure, 44 runs (111 to 113 atoms): 609 to 1,369 s each on 16 vCPUs (AMD EPYC, Intel Xeon).", "a r²SCAN relaxation in VASP, with the guest's force constants, 6 runs (112 to 113 atoms): 2,159 to 5,860 s each on 32 vCPUs (AMD EPYC, Intel Xeon).", "a r²SCAN search for a saddle in VASP, with the guest's force constants and a descent to its ends, 4 runs (113 atoms): 8,951 to 20,474 s each on 32 vCPUs (AMD EPYC, Intel Xeon).", "PBEsol single points in VASP, with and without spin, 4 runs (112 to 113 atoms): 1,446 to 2,535 s each on 16 vCPUs (AMD EPYC, Intel Xeon).", "a search for single sites' forms with the learned potential PET-MAD-S 1.6, which only proposes structures, 2 runs (111 atoms): 788 to 935 s each on 4 vCPUs (AMD EPYC).", "a search for single sites' forms with the learned potential PET-OMat-S 1.0, which only proposes structures, 2 runs (111 atoms): 442 to 604 s each on 4 vCPUs (AMD EPYC).", "a r²SCAN relaxation in VASP, 4 runs (111 atoms): 1,963 to 5,336 s each on 32 vCPUs (AMD EPYC, Intel Xeon).", "a search for the guest's forms at a vacancy with the learned potential PET-OMat-S 1.0, which only proposes structures, 4 runs (112 atoms): 162 to 394 s each on 8 vCPUs (AMD EPYC).", "a search for the guest's forms at a vacancy with the learned potential PET-MAD-S 1.6, which only proposes structures, 2 runs (112 atoms): 233 to 261 s each on 8 vCPUs (AMD EPYC)."]}